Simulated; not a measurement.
{"formula": "Ag5MgSbO6", "space_group": "P-31c", "property": "phonon spectrum", "method": {"name": "harmonic phonons by finite displacements in r²SCAN", "program": "The DFT code for the forces and phonopy 4.13 for the interpolation, with our own scripts for the force constants and sums", "known_error": "In our tests of r²SCAN on insulators without moments, the highest optical frequency at Γ, without any longitudinal shift, was typically 1.3% from the measured one (91 crystals) and the entropy at 298 K 1.2% (62), with nine in ten within about 6 and 4%, but one soft polar mode was 30% too low."}, "notes": ["The force constants are from frozen waves at 4 distinct wavevectors, on a superlattice that is at least 11 Å across.", "The LO–TO splitting is from Born charges and ε∞ found by perturbation theory with r²SCAN.", "The sums over the modes are given whether or not the crystal survives to each temperature, and leave out anharmonicity and thermal expansion.", "An instability between the calculated wavevectors could be missed, as could a weak one to a uniform strain.", "The Debye temperature is that of a Debye spectrum with the same mean frequency, and can lie far from the usual one, which rests on the sound waves.", "The dispersion's lines are in the reciprocal axes of the conventional cell, and run from Γ up to the wave that doubles the primitive cell. A point with * is interpolated, which is least sure for the lowest branches, and can make a real mode imaginary. At ζ = 0 the longitudinal modes have their shift for that direction.", "The values leave out spin–orbit coupling.", "The remaining notes are on the crystal's structure and ground state.", "r²SCAN puts Cu's and Ag's filled d levels too high, so such a compound's gap is typically 0.8 to 1.5 eV too narrow, and can close."], "caution": "The crystal's structure or ground state is in some doubt; see the notes after the results.", "values": {"has_imaginary_modes": false, "highest_frequency_cm-1": 654, "optical_frequencies_at_gamma_cm-1": [35, 35, 41, 43, 49, 51, 51, 52, 77, 77, 86, 86, 90, 90, 93, 95, 112, 112, 120, 120, 128, 128, 131, 131, 140, 140, 149, 149, 152, 179, 187, 196, 221, 248, 286, 286, 286, 314, 314, 314, 314, 324, 324, 326, 343, 352, 352, 354, 371, 371, 375, 378, 378, 420, 420, 437, 437, 456, 457, 457, 463, 463, 469, 491, 499, 499, 511, 549, 581, 581, 606, 606, 619, 635, 654], "frequencies_at_zone_boundary_cm-1": {"A": [20, 20, 20, 20, 42, 42, 50, 50, 67, 67, 67, 67, 87, 87, 87, 87, 88, 88, 100, 100, 115, 115, 115, 115, 129, 129, 129, 129, 145, 145, 145, 145, 182, 182, 216, 216, 269, 269, 304, 304, 304, 304, 314, 314, 314, 314, 333, 333, 360, 360, 360, 360, 368, 368, 400, 400, 400, 400, 451, 451, 451, 451, 475, 475, 478, 478, 478, 478, 505, 505, 595, 595, 595, 595, 624, 624, 649, 649], "M": [36, 38, 38, 51, 54, 64, 69, 74, 76, 77, 82, 87, 89, 92, 92, 92, 99, 99, 100, 100, 109, 110, 120, 127, 131, 133, 136, 140, 140, 148, 162, 164, 175, 178, 219, 222, 259, 276, 277, 278, 279, 280, 307, 325, 327, 332, 336, 339, 340, 347, 365, 375, 376, 380, 395, 406, 423, 431, 433, 450, 455, 460, 471, 472, 481, 491, 496, 503, 512, 522, 532, 534, 582, 592, 602, 607, 642, 648], "L": [37, 37, 44, 44, 70, 70, 72, 72, 76, 76, 77, 77, 92, 92, 95, 95, 100, 100, 104, 104, 111, 111, 115, 115, 126, 126, 139, 139, 144, 144, 165, 165, 171, 171, 229, 229, 265, 265, 277, 277, 279, 279, 317, 317, 326, 326, 332, 332, 359, 359, 366, 366, 375, 375, 405, 405, 423, 423, 439, 439, 457, 457, 480, 480, 481, 481, 499, 499, 514, 514, 533, 533, 595, 595, 602, 602, 644, 644]}, "dispersion_cm-1": {"(ζ, 0, 0)": {"ζ = 0": [0, 0, 0, 35, 35, 41, 43, 49, 51, 51, 51, 77, 78, 86, 86, 90, 90, 93, 95, 112, 112, 120, 121, 128, 129, 131, 131, 140, 140, 149, 152, 155, 179, 187, 196, 221, 248, 286, 286, 286, 314, 314, 314, 314, 324, 326, 326, 343, 352, 352, 354, 371, 375, 378, 378, 393, 420, 437, 437, 453, 456, 457, 463, 463, 469, 478, 491, 499, 501, 511, 549, 581, 581, 606, 616, 619, 635, 654], "ζ = 1/4*": [27, 33, 36, 41, 51, 54, 59, 63, 69, 72, 79, 80, 86, 87, 87, 89, 91, 92, 96, 104, 114, 120, 121, 125, 132, 132, 136, 136, 141, 147, 151, 158, 172, 179, 207, 223, 251, 281, 291, 292, 294, 298, 302, 310, 328, 332, 334, 342, 345, 351, 362, 364, 376, 386, 387, 413, 420, 431, 438, 446, 449, 461, 466, 468, 479, 481, 490, 502, 509, 510, 545, 573, 582, 585, 608, 611, 637, 651], "ζ = 1/2": [36, 38, 38, 51, 54, 64, 69, 74, 76, 77, 82, 87, 89, 92, 92, 92, 99, 99, 100, 100, 109, 110, 120, 127, 131, 133, 136, 140, 140, 148, 162, 164, 175, 178, 219, 222, 259, 276, 277, 278, 279, 280, 307, 325, 327, 332, 336, 339, 340, 347, 365, 375, 376, 380, 395, 406, 423, 431, 433, 450, 455, 460, 471, 472, 481, 491, 496, 503, 512, 522, 532, 534, 582, 592, 602, 607, 642, 648]}, "(ζ, ζ, 0)": {"ζ = 0": [0, 0, 0, 35, 35, 41, 43, 49, 51, 51, 51, 77, 78, 86, 86, 90, 90, 93, 95, 112, 112, 120, 121, 128, 129, 131, 131, 140, 140, 149, 152, 155, 179, 187, 196, 221, 248, 286, 286, 286, 314, 314, 314, 314, 324, 326, 326, 343, 352, 352, 354, 371, 375, 378, 378, 393, 420, 437, 437, 453, 456, 457, 463, 463, 469, 478, 491, 499, 501, 511, 549, 581, 581, 606, 616, 619, 635, 654], "ζ = 1/3*": [37, 39, 61, 61, 66, 66, 71, 71, 74, 74, 85, 85, 90, 90, 92, 92, 94, 94, 97, 98, 105, 105, 120, 124, 136, 136, 136, 148, 149, 149, 154, 154, 181, 181, 222, 222, 263, 263, 269, 269, 293, 296, 308, 308, 328, 328, 328, 342, 354, 354, 369, 370, 370, 387, 391, 391, 420, 433, 444, 444, 447, 474, 474, 476, 476, 497, 497, 506, 515, 515, 528, 528, 582, 597, 597, 606, 645, 645], "ζ = 1/2": [36, 38, 38, 51, 54, 64, 69, 74, 76, 77, 82, 87, 89, 92, 92, 92, 99, 99, 100, 100, 109, 110, 120, 127, 131, 133, 136, 140, 140, 148, 162, 164, 175, 178, 219, 222, 259, 276, 277, 278, 279, 280, 307, 325, 327, 332, 336, 339, 340, 347, 365, 375, 376, 380, 395, 406, 423, 431, 433, 450, 455, 460, 471, 472, 481, 491, 496, 503, 512, 522, 532, 534, 582, 592, 602, 607, 642, 648]}, "(0, 0, ζ)": {"ζ = 0": [0, 0, 0, 35, 35, 43, 46, 49, 51, 51, 51, 77, 77, 86, 86, 90, 90, 93, 95, 112, 112, 120, 120, 128, 128, 131, 131, 140, 140, 149, 149, 152, 179, 187, 196, 222, 248, 286, 286, 286, 314, 314, 314, 314, 324, 324, 326, 347, 352, 352, 354, 371, 371, 375, 378, 378, 420, 420, 437, 437, 457, 457, 463, 463, 469, 489, 491, 499, 499, 511, 581, 581, 606, 606, 619, 635, 637, 654], "ζ = 1/4*": [10, 10, 29, 29, 35, 43, 49, 51, 55, 57, 57, 75, 75, 86, 86, 89, 89, 93, 95, 113, 113, 119, 119, 128, 128, 131, 131, 132, 142, 142, 148, 148, 180, 184, 207, 220, 254, 281, 291, 291, 314, 314, 314, 314, 318, 318, 328, 340, 354, 354, 361, 366, 366, 373, 387, 387, 413, 413, 444, 444, 456, 456, 467, 467, 471, 482, 492, 492, 498, 509, 586, 586, 603, 603, 621, 629, 643, 653], "ζ = 1/2": [20, 20, 20, 20, 42, 42, 50, 50, 67, 67, 67, 67, 87, 87, 87, 87, 88, 88, 100, 100, 115, 115, 115, 115, 129, 129, 129, 129, 145, 145, 145, 145, 182, 182, 216, 216, 269, 269, 304, 304, 304, 304, 314, 314, 314, 314, 333, 333, 360, 360, 360, 360, 368, 368, 400, 400, 400, 400, 451, 451, 451, 451, 475, 475, 478, 478, 478, 478, 505, 505, 595, 595, 595, 595, 624, 624, 649, 649]}}, "density_of_states": {"bin_width_cm-1": 40, "percent_of_modes": [3, 10, 16, 10, 4, 3, 4, 7, 8, 6, 5, 7, 7, 2, 3, 3, 2]}, "mean_frequency_cm-1": 280, "mean_frequency_by_element_cm-1": {"Ag": 112, "Mg": 296, "Sb": 223, "O": 426}, "debye_temperature_of_the_mean_frequency_K": 537, "widest_gap_cm-1": 17, "branch_groups": [{"branches": 34, "range_cm-1": [0, 187], "kinetic_energy_percent": {"Ag": 83}}, {"branches": 2, "range_cm-1": [196, 231], "kinetic_energy_percent": {"Sb": 59, "Ag": 19, "Mg": 12}}, {"branches": 42, "range_cm-1": [248, 654], "kinetic_energy_percent": {"O": 80, "Mg": 13}}], "zero_point_energy_meV_per_atom": 52.0, "vibrational_free_energy_meV_per_atom": {"50 K": 51, "100 K": 48, "200 K": 33, "298 K": 10, "600 K": -101, "1000 K": -305}, "vibrational_entropy_J_per_K_mol_atoms": {"50 K": 3.6, "100 K": 9.3, "200 K": 19.1, "298 K": 26.8, "600 K": 42.5, "1000 K": 54.8}, "isochoric_heat_capacity_J_per_K_mol_atoms": {"50 K": 5.9, "100 K": 10.9, "200 K": 17.5, "298 K": 20.7, "600 K": 23.7, "1000 K": 24.5}, "isochoric_specific_heat_at_298_K_J_per_g_K": 0.345, "mean_on_site_force_constant_N_per_m": {"Ag": 117, "Mg": 134, "Sb": 489, "O": 187}, "rms_displacement_along_one_axis_at_298_K_Å": {"Ag": 0.111, "Mg": 0.085, "Sb": 0.069, "O": 0.09}, "rms_displacement_along_one_axis_at_0_K_Å": {"Ag": 0.043, "Mg": 0.052, "Sb": 0.03, "O": 0.055}, "rms_displacement_by_axis_at_298_K_Å": {"Ag": {"c": 0.124, "perpendicular to c": 0.104}, "Mg": {"c": 0.087, "perpendicular to c": 0.084}, "Sb": {"c": 0.064, "perpendicular to c": 0.071}, "O": {"c": 0.085, "perpendicular to c": 0.092}}}, "structure": {"cell": {"a": 5.649, "c": 12.541}, "sites": [["Ag", "4e", 0, 0, 0.1146], ["Ag", "6g", 0.5, 0, 0], ["Mg", "2c", "1/3", "2/3", 0.25], ["Sb", "2d", "2/3", "1/3", 0.25], ["O", "12i", 0.0147, 0.3981, 0.6615]], "relaxed_in": "r²SCAN", "starting_structure": "a guess, made by putting other elements into another crystal's structure, and relaxing or resizing it with learned potentials"}, "ground_state": {"method": "r²SCAN", "program": "dft", "energy_above_hull_meV_per_atom": 0, "magnetic_order": "none"}, "notes_on_the_results": {"notes": ["The optical frequencies at Γ are without the shift of the longitudinal modes, which takes none above the highest.", "The zone's boundary is listed only where a wave doubles the cell. The softest mode there has 65% of its kinetic energy on Ag, 18% on Sb and 14% on O, and moves the atoms mostly perpendicular to c.", "The remaining notes are on the crystal's structure and ground state.", "The ground state's band edges weren't searched for again with spin–orbit coupling, so its gap with that may be too wide."]}, "run_times": {"this_property": ["r²SCAN single point, 68 runs: from 49 s (26 atoms, 216 k-points) to 8.2 min (52 atoms, 108 k-points) on 16 vCPUs, summing to 4.5 h.", "r²SCAN DFPT permittivity and Born charges with their ground state (26 atoms, 147 k-points, further k-points of its own for the field's response): 4.9 min on 16 vCPUs (Intel Xeon).", "phonopy, phonon spectrum and thermal properties from given force constants (26 atoms): 6 s on 4 vCPUs (AMD EPYC).", "phonopy, phonon density of states from given force constants (26 atoms): 4 s on 4 vCPUs (AMD EPYC).", "phonopy, phonon dispersion from given force constants (26 atoms): 2 s on 4 vCPUs (AMD EPYC).", "Together these used 74 vCPU-hours."]}}